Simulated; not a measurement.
{"formula": "NiGe4", "space_group": "P4/mmm", "property": "orbital make-up of the electronic states", "method": {"name": "r²SCAN+rVV10, with Löwdin's projections of the states", "program": "our DFT code", "known_error": "In our tests on 61 crystals, our DFT code and VASP agreed within 0.05 eV on a centre and 1 point on a share nine times in ten, but another choice of orbitals often changes a share by 10 to 60% of itself, and typically moves a centre by 0.1 eV, or by 0.3 for an early metal's d and 0.7 for a metal's p."}, "notes": ["Our DFT code projects the states on free atoms' orbitals, made orthogonal by Löwdin's method, and our own script averages over energy, so counts and shares are approximate.", "A shell's centre is the mean energy of the middle 80% of its filled states, over all its element's atoms, and its marks are the means around their 10% and 90% points. Its count includes its share of the bonds, so a formally empty shell has one too.", "Energies are from the Fermi level, and states are counted down to −12 eV, or −17 for Ge 4s and Ge 4p. A shell may have gaps between its marks, so its centre is a mean and needn't be a level. Weight in a distant band can pull a mark far out, and the centre too.", "Densities of states are of both spins, and are converged to about 5%, except beside narrow peaks and in dips. Those at the Fermi level are averaged over about 0.1 eV, so beside a steep edge they take in its tail.", "The rest of the states lies in shells that aren't named, such as most elements' outer s, or in no orbital, as between the atoms. Most metals' empty p shells aren't projected on, so their neighbours' counts and shares take in part of that weight."], "caution": "The crystal's structure or ground state is in some doubt; see the notes after the results.", "values": {"filled_shells": {"Ni 3d": {"electrons_per_atom": 8.8, "centre_eV": -2.85, "lower_mark_eV": -4.5, "upper_mark_eV": -1.3}, "Ge 4s": {"electrons_per_atom": 1.5, "centre_eV": -8.79, "lower_mark_eV": -12.2, "upper_mark_eV": -2.9}, "Ge 4p": {"electrons_per_atom": 2.6, "centre_eV": -4.33, "lower_mark_eV": -9.9, "upper_mark_eV": -1.1}}, "states_at_the_fermi_level_per_eV_per_atom": 0.36, "mean_states_per_eV_per_atom_in_ranges_from_the_fermi_level": {"−1.5 to 0 eV": 0.4, "−0.3 to 0 eV": 0.35, "0 to 0.3 eV": 0.42, "0 to 1.5 eV": 0.43}, "shares_at_the_fermi_level_percent": {"Ge 4p": 54, "Ni 3d": 24, "Ge 4s": 18, "the rest": 4}, "states_at_the_fermi_level_per_eV_per_atom_of_its_element": {"Ni 3d": 0.43, "Ge 4s": 0.079, "Ge 4p": 0.24}}, "structure": {"cell": {"a": 3.936, "c": 5.459}, "sites": [["Ni", "1a", 0, 0, 0], ["Ge", "4i", 0, 0.5, 0.2665]], "relaxed_in": "r²SCAN+rVV10", "starting_structure": "a guess, made by putting other elements into a structure that a learned potential had relaxed, and scaling its cell"}, "ground_state": {"method": "r²SCAN+rVV10", "program": "our DFT code", "energy_above_hull_meV_per_atom": 186, "magnetic_order": "none"}, "notes_on_the_results": {"notes": ["Within 1.5 eV of the Fermi level the density of states, per eV and atom and averaged over about 0.1 eV, is highest (0.52) at the lower end of that range. Within 1.5 eV of the Fermi level it is lowest (0.29) at −0.45 eV.", "The remaining notes are on the crystal's structure and ground state.", "The crystal's relaxation moved far from the starting structure.", "The crystal's relaxation began in space group P4/nbm with 10 atoms in the primitive cell, and ended within 0.03 Å of the higher symmetry of space group P4/mmm."]}, "run_times": {"this_property": ["Our DFT code, r²SCAN+rVV10 single point with density of states (5 atoms, 567 k-points, 3,468-point k-mesh for the density of states): 24 s on 4 vCPUs (AMD EPYC)."]}}